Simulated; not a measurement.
{"formula": "Sc2Ni3RhSi4", "space_group": "P-4m2", "property": "Bader charges", "method": {"name": "r²SCAN, with Bader's analysis of the density", "program": "our DFT code", "known_error": "In our tests on over 100 crystals, our DFT code's and VASP's mean charges of an element differed by 0.01 e in the median, and by about 0.3 e at most, in perchlorates, where our DFT code's match a calculation with all the electrons."}, "notes": ["Sites are numbered by element in the order of the structure's list, and are given only where an element's atoms differ by 0.05 e or more.", "A Bader charge is not an oxidation state: in a salt it's usually smaller, and in an alloy it also counts how the atoms share the space.", "Our own script averages the atoms' charges, and gives any maximum of the density on a bond between two like atoms of a non-metal or metalloid to those atoms.", "Electrons between the atoms, as in an electride, count as an atom's unless the density has a maximum there."], "values": {"mean_charges_e": {"Sc": 1.64, "Ni": -0.98, "Rh": -1.33, "Si": 0.25}, "charges_of_unlike_sites_e": {"Ni1": -0.39, "Ni2": -1.28}, "mean_basin_volumes_Å3": {"Sc": 10.9, "Ni": 14.8, "Rh": 19.3, "Si": 13.6}}, "structure": {"cell": {"a": 3.809, "c": 9.63}, "sites": [["Sc", "2g", 0, 0.5, 0.259], ["Ni", "1a", 0, 0, 0], ["Ni", "2g", 0, 0.5, 0.6284], ["Rh", "1b", 0.5, 0.5, 0], ["Si", "1c", 0.5, 0.5, 0.5], ["Si", "1d", 0, 0, 0.5], ["Si", "2g", 0, 0.5, 0.8584]], "relaxed_in": "r²SCAN", "starting_structure": "a guess, made by putting other elements into another crystal's structure, and relaxing or resizing it with learned potentials"}, "ground_state": {"method": "r²SCAN", "program": "our DFT code", "energy_above_hull_meV_per_atom": 0, "magnetic_order": "none"}, "run_times": {"this_property": ["Our DFT code, r²SCAN single point with Bader charges (10 atoms, 648 k-points): 60 s on 4 vCPUs (AMD EPYC)."]}}